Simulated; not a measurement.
{"formula": "Sr3LaB24", "space_group": "Cmmm", "property": "orbital make-up of the electronic states", "method": {"name": "r²SCAN, with Löwdin's projections of the states", "program": "our DFT code", "known_error": "In our tests on 61 crystals, our DFT code and VASP agreed within 0.05 eV on a centre and 1 point on a share nine times in ten, but another choice of orbitals often changes a share by 10 to 60% of itself, and typically moves a centre by 0.1 eV, or by 0.3 for an early metal's d and 0.7 for a metal's p."}, "notes": ["Our DFT code projects the states on free atoms' orbitals, made orthogonal by Löwdin's method, and our own script averages over energy, so counts and shares are approximate.", "A shell's centre is the mean energy of the middle 80% of its filled states, over all its element's atoms, and its marks are the means around their 10% and 90% points. Its count includes its share of the bonds, so a formally empty shell has one too.", "Energies are from the Fermi level, and states are counted down to −12 eV, or −17 for La 5d and B 2p. A shell may have gaps between its marks, so its centre is a mean and needn't be a level. Weight in a distant band can pull a mark far out, and the centre too.", "Densities of states are of both spins, and are converged to about 5%, except beside narrow peaks and in dips. Those at the Fermi level are averaged over about 0.1 eV, so beside a steep edge they take in its tail.", "The rest of the states lies in shells that aren't named, such as most elements' outer s, or in no orbital, as between the atoms. Most metals' empty p shells aren't projected on, so their neighbours' counts and shares take in part of that weight.", "The empty d shell of Sr is projected on for the shares, and not for the counts.", "The d shells of Sr and La are wide enough to take in part of the neighbours' states, so their weight in the filled states and at the Fermi level can be too high.", "The f shell of La is empty in the free atom, so its count is mixed in from other states, and its weight in the filled states and at the Fermi level depends much on the projection."], "structure": {"cell": {"a": 8.351, "b": 11.811, "c": 5.904}, "sites": [["Sr", "2a", 0, 0, 0], ["Sr", "4j", 0, 0.2491, 0.5], ["La", "2b", 0.5, 0, 0], ["B", "4h", 0.1014, 0, 0.5], ["B", "4h", 0.3991, 0, 0.5], ["B", "8p", 0.1011, 0.2496, 0], ["B", "16r", 0.2496, 0.3244, 0.1489], ["B", "16r", 0.2495, 0.4256, 0.3511]], "relaxed_in": "r²SCAN", "starting_structure": "a guess, made by putting other elements into another crystal's structure, and relaxing or resizing it with learned potentials"}, "values": {"filled_shells": {"La 5d": {"electrons_per_atom": 1.6, "centre_eV": -4.81, "lower_mark_eV": -9.8, "upper_mark_eV": -0.7}, "La 4f": {"electrons_per_atom": 0.2, "centre_eV": -3.06, "lower_mark_eV": -6.6, "upper_mark_eV": -0.8}, "B 2p": {"electrons_per_atom": 2.5, "centre_eV": -5.17, "lower_mark_eV": -11.2, "upper_mark_eV": -2.2}}, "states_at_the_fermi_level_per_eV_per_atom": 0.052, "mean_states_per_eV_per_atom_in_ranges_from_the_fermi_level": {"−1.5 to 0 eV": 0.052, "−0.3 to 0 eV": 0.047, "0 to 0.3 eV": 0.059, "0 to 1.5 eV": 0.12}, "shares_at_the_fermi_level_percent": {"B 2p": 51, "Sr 4d": 22, "La 5d": 20, "La 4f": 4, "the rest": 2}, "states_at_the_fermi_level_per_eV_per_atom_of_its_element": {"Sr 4d": 0.11, "La 5d": 0.29, "La 4f": 0.064, "B 2p": 0.031}}, "ground_state": {"method": "r²SCAN", "program": "our DFT code", "energy_above_hull_meV_per_atom": 0, "magnetic_order": "none"}, "notes_on_the_results": {"notes": ["Within 1.5 eV of the Fermi level the density of states, per eV and atom and averaged over about 0.1 eV, is highest (0.28) at the upper end of that range. Within 1.5 eV of the Fermi level it is lowest (0.021) at −0.95 eV."]}, "run_times": {"this_property": ["Our DFT code, r²SCAN single point with density of states, 2 runs (28 atoms, 150 k-points, 1,100-point k-mesh for the density of states): 43 to 47 s each on 16 vCPUs (AMD EPYC).", "Of these, the runs added for the analysis of the shells (methods run: r²SCAN) used 13 vCPU-minutes.", "Of these, the runs added for the analysis of the Fermi level (methods run: r²SCAN) used 11 vCPU-minutes.", "A calculation may also rest on runs that weren't added for it."]}}